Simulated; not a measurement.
{"property": "segregation of a dopant, solute or vacancy to a planar fault", "host": "InAs", "host_structure": "zinc-blende", "fault": "antiphase boundary on (1 1 0)", "guest": "Zr on a site of In, at a charge of +1", "series": ["Guests on sites of In at the antiphase boundary on (1 1 0) in zinc-blende InAs"], "definition": "A segregation energy is that of the cell with the guest at a site, less that with it at the reference, 7.5 Å from the fault's middle. A negative one means that the fault binds the guest. The two elements change places across the boundary, so that as built like atoms bond, as many of each. As the clean fault relaxed, its two sides moved 0.6 Å sideways from the ideal structure's. The cell has a uniform background of opposite charge, and no free carriers. The record is for this charge alone, which needn't be the stable one.", "method": "r²SCAN, with plane waves and PAW, in a fixed periodic cell of 128 sites, in which the faults lie 17 Å apart and the guest 10.6 Å from its images. The learned potential PET-MAD, which knows no charge, relaxed 16 starts, with the guest or its neighbours pushed off each site. r²SCAN relaxed every atom, from each ideal site, shaken and without symmetry. The plane waves faded out smoothly about a cutoff of 390 eV, with Gaussian smearing of 0.01 eV, and energies are taken to zero width. The k-mesh was 2×2×1, shifted off Γ. The DFT code's search for lower electronic states ran on each final structure, and included magnetic ones. HSE06 and PBEsol repeated the main sites as single points on r²SCAN's structures, at 300 and 300 eV. The structures were scaled by 0.996 for PBEsol, which brings the pure host to that functional's own volume. There is no spin–orbit coupling, and no vibration or temperature. Neighbours are listed out to 3.23 Å, or to 1.22 times the nearest one's distance if that is more.", "known_errors": "No segregation energy has been checked against a measurement. Wider or longer cells moved ten guests' energies by 0.003 eV (3%) on average, and at most by 0.019. A search with about three times the starts, and harder shakes, changed one of 32 cases drawn at random by over 0.01 eV: an interstitial H, by 0.08. None of those guests had a lone pair.", "doubts": ["Some of these results are doubtful; see the notes after them."], "segregation_energy_on_the_site_nearest_the_fault's_middle_eV": {"r2SCAN": 0.822, "HSE06": 0.8, "PBEsol": 0.803}, "agreement": "The methods agree on the sign. They span 0.022, or 3% of their mean size.", "lowest_site_near_the_fault": {"height_ang": -3.22, "segregation_energy_eV": {"r2SCAN": 0.011, "HSE06": 0.014, "PBEsol": 0.009}}, "sites": [{"height_ang": -1.04, "segregation_energy_eV": {"r2SCAN": 0.822, "HSE06": 0.8, "PBEsol": 0.803}, "r2SCAN": {"without_the_guest": {"neighbours_ang": "1 As at 2.645, 2 As at 2.674, 1 In at 2.766", "bader_charge_e": 0.59}, "neighbours_ang": "1 As at 2.579, 2 As at 2.641, 1 In at 2.948", "move_off_the_site_ang": 0.31, "bader_charge_e": 1.62, "gap_on_a_mesh_that_misses_the_band_edges_eV": 0.58}}, {"height_ang": -3.22, "segregation_energy_eV": {"r2SCAN": 0.011, "HSE06": 0.014, "PBEsol": 0.009}, "r2SCAN": {"without_the_guest": {"neighbours_ang": "2 As at 2.641, 1 As at 2.658, 1 As at 2.696", "bader_charge_e": 0.84}, "neighbours_ang": "2 As at 2.612, 1 As at 2.618, 1 As at 2.675", "move_off_the_site_ang": 0.03, "bader_charge_e": 1.77, "gap_on_a_mesh_that_misses_the_band_edges_eV": 0.64}}, {"height_ang": -5.46, "segregation_energy_eV": {"r2SCAN": -0.03}, "r2SCAN": {"without_the_guest": {"neighbours_ang": "2 As at 2.638, 2 As at 2.645", "bader_charge_e": 0.84}, "neighbours_ang": "1 As at 2.601, 3 As at 2.624", "move_off_the_site_ang": 0.04, "bader_charge_e": 1.78, "gap_on_a_mesh_that_misses_the_band_edges_eV": 0.88}}, {"height_ang": -7.54, "role": "the reference", "stands_at_eV": 0.0, "r2SCAN": {"without_the_guest": {"neighbours_ang": "3 As at 2.647, 1 As at 2.651", "bader_charge_e": 0.84}, "neighbours_ang": "1 As at 2.615, 3 As at 2.623", "move_off_the_site_ang": 0.01, "bader_charge_e": 1.78, "gap_on_a_mesh_that_misses_the_band_edges_eV": 0.89}}], "clean_fault_r2SCAN": {"energy_mJ_per_m2": 436, "expansion_along_the_normal_ang": 0.04, "volume_for_each_site_ang3": 28.57}, "perfect_crystal_r2SCAN": {"space_group": "F-43m (216)", "unstrained_cell_to_which_the_indices_refer": {"a_ang": 6.109, "b_ang": 6.109, "c_ang": 6.109, "alpha": 90.0, "beta": 90.0, "gamma": 90.0}, "bulk_modulus_at_fixed_shape_and_sites_GPa": 57, "unstrained_gap_eV": 0.09}, "structures_r2SCAN": {"about": "The atoms are those nearest the guest, in Å from it, with z along the fault's normal.", "cell_ang": [[8.64, -6.109, 0.0], [8.64, 6.109, 0.0], [0.0, 0.0, 34.639]], "at_a_height_of_-1.04_ang": ["Zr 0.000 0.000 0.000", "As 0.000 -1.610 -2.016", "As 2.245 1.383 0.157", "As -2.245 1.382 0.157", "In 0.000 -1.999 2.167", "As 2.148 2.463 2.362", "As -2.148 2.463 2.362", "In 2.167 3.012 -2.035", "In -2.168 3.012 -2.035", "In 0.000 -0.065 -4.238", "In -2.209 -3.149 -1.966", "In 2.208 -3.149 -1.966", "In 4.379 -0.291 0.228", "In -4.379 -0.291 0.228", "As -0.001 -0.723 4.508", "In 0.000 4.068 2.305", "As -2.137 -3.629 2.335", "As 2.136 -3.629 2.335"], "at_the_reference": ["Zr 0.000 0.000 0.000", "As 0.000 -1.517 -2.130", "As -2.142 1.511 -0.059", "As 2.141 1.511 -0.059", "As 0.000 -1.492 2.161", "In -2.175 -3.058 2.102", "In 2.175 -3.058 2.102", "In -2.153 3.061 2.125", "In 2.153 3.061 2.125", "In 0.000 0.020 -4.329", "In 4.344 -0.018 0.017", "In -4.344 -0.018 0.017", "In -2.155 3.067 -2.248", "In 2.156 3.067 -2.248", "In -2.185 -3.071 -2.232", "In 2.185 -3.070 -2.232", "In 0.000 0.046 4.382"]}, "notes_on_the_results": {"doubts": ["The two farthest sites differ by 0.030 eV, or 4% of the largest energy near the fault, so the reference is that uncertain."]}, "run_times": ["r²SCAN relaxation of the perfect crystal, in the DFT code (2 atoms): 10 s on 8 vCPUs (AMD EPYC).", "a search of a boundary's structures on the learned potential PET-MAD (32 atoms): 30 s on 16 vCPUs (AMD EPYC).", "r²SCAN relaxation of a fault, with single points of it and of the perfect crystal, in the DFT code (32 atoms): 606 s on 16 vCPUs (AMD EPYC 9755).", "a search of a guest's sites and forms on the learned potential PET-MAD (128 atoms): 61 s on 16 vCPUs (Intel Xeon).", "r²SCAN runs of the wide cell without a guest, in the DFT code, 2 runs (128 atoms): 28 to 507 s each on 16 vCPUs (AMD EPYC, Intel Xeon).", "r²SCAN relaxation and single point of a guest at one site, in the DFT code, 4 runs (128 atoms): 366 to 1,287 s each on 16 vCPUs (AMD EPYC, Intel Xeon).", "HSE06 single points on r²SCAN's structures, in the DFT code (128 atoms): 2,185 s on 32 vCPUs (AMD EPYC 9755).", "PBEsol search for the perfect crystal's volume, in the DFT code (2 atoms): 4 s on 8 vCPUs (AMD EPYC).", "PBEsol single points on r²SCAN's structures, in the DFT code, 3 runs (128 atoms): 193 to 256 s each on 16 vCPUs (Intel Xeon, Intel Xeon 6975P-C)."]}